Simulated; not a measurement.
{"formula": "Ta3WMn8", "space_group": "P1", "property": "orbital make-up of the electronic states", "method": {"name": "r²SCAN, with Löwdin's projections of the states", "program": "our DFT code", "known_error": "In our tests on 61 crystals, our DFT code and VASP agreed within 0.05 eV on a centre and 1 point on a share nine times in ten, but another choice of orbitals often changes a share by 10 to 60% of itself, and typically moves a centre by 0.1 eV, or by 0.3 for an early metal's d and 0.7 for a metal's p."}, "notes": ["Our DFT code projects the states on free atoms' orbitals, made orthogonal by Löwdin's method, and our own script averages over energy, so counts and shares are approximate.", "A shell's centre is the mean energy of the middle 80% of its filled states, over all its element's atoms, and its marks are the means around their 10% and 90% points. Its count includes its share of the bonds, so a formally empty shell has one too.", "Energies are from the Fermi level, and states are counted down to −12 eV, or −17 for Ta 5d and W 5d. A shell may have gaps between its marks, so its centre is a mean and needn't be a level. Weight in a distant band can pull a mark far out, and the centre too.", "Densities of states are of both spins, and are converged to about 5%, except beside narrow peaks and in dips. Those at the Fermi level are averaged over about 0.1 eV, so beside a steep edge they take in its tail.", "The rest of the states lies in shells that aren't named, such as most elements' outer s, or in no orbital, as between the atoms. Most metals' empty p shells aren't projected on, so their neighbours' counts and shares take in part of that weight.", "These states are calculated without spin–orbit coupling, which would split Ta 5d and W 5d.", "The remaining notes are on the crystal's structure and ground state.", "r²SCAN can give a metal moments that are too large, or that the real one lacks, and can choose the wrong order."], "caution": "The crystal's structure or ground state is in some doubt; see the notes after the results.", "values": {"filled_shells": {"Ta 5d": {"electrons_per_atom": 4.1, "centre_eV": -2.28, "lower_mark_eV": -4.7, "upper_mark_eV": -0.5}, "W 5d": {"electrons_per_atom": 5.1, "centre_eV": -2.27, "lower_mark_eV": -4.6, "upper_mark_eV": -0.5}, "Mn 3d": {"electrons_per_atom": 5.7, "centre_eV": -2.72, "lower_mark_eV": -4.4, "upper_mark_eV": -0.8}}, "states_at_the_fermi_level_per_eV_per_atom": 0.86, "mean_states_per_eV_per_atom_in_ranges_from_the_fermi_level": {"−1.5 to 0 eV": 0.99, "−0.3 to 0 eV": 0.89, "0 to 0.3 eV": 0.87, "0 to 1.5 eV": 1.02}, "shares_at_the_fermi_level_percent": {"Mn 3d": 58, "Ta 5d": 25, "W 5d": 8, "the rest": 9}, "states_at_the_fermi_level_per_eV_per_atom_of_its_element": {"Ta 5d": 0.87, "W 5d": 0.83, "Mn 3d": 0.75}}, "structure": {"cell": {"a": 4.911, "b": 4.914, "c": 7.967, "alpha": 89.97, "beta": 89.89, "gamma": 60.07}, "sites": [["Ta", "1a", 0, 0, 0], ["Ta", "1a", 0, 0, 0.3748], ["Ta", "1a", 0.3338, 0.3323, 0.5106], ["W", "1a", 0.33, 0.3357, 0.8769], ["Mn", "1a", 0.0485, 0.478, 0.1884], ["Mn", "1a", 0.3412, 0.8149, 0.6905], ["Mn", "1a", 0.5197, 0.9925, 0.1908], ["Mn", "1a", 0.5236, 0.4836, 0.1895], ["Mn", "1a", 0.6669, 0.6666, 0.9404], ["Mn", "1a", 0.6707, 0.663, 0.4399], ["Mn", "1a", 0.8492, 0.8116, 0.691], ["Mn", "1a", 0.8533, 0.2887, 0.691]], "relaxed_in": "r²SCAN", "starting_structure": "a guess, made by putting other elements into another crystal's structure, and relaxing or resizing it with learned potentials"}, "ground_state": {"method": "r²SCAN", "program": "our DFT code", "energy_above_hull_meV_per_atom": 46, "magnetic_order": "ferrimagnetic"}, "notes_on_the_results": {"notes": ["Within 1.5 eV of the Fermi level the density of states, per eV and atom and averaged over about 0.1 eV, is highest (1.22) at the upper end of that range. Within 1.5 eV of the Fermi level it is lowest (0.84) at +0.30 eV.", "The remaining notes are on the crystal's structure and ground state.", "The crystal's relaxation began in space group P3m1 with 12 atoms in the primitive cell, and didn't keep that symmetry.", "Against the structure on which the magnetic orders were first compared, the lowest one's relaxation strains the crystal by up to 2.0% and shifts atoms by up to 0.13 Å."]}, "run_times": {"this_property": ["Our DFT code, r²SCAN single point with density of states (12 atoms, 320 k-points, 2,304-point k-mesh for the density of states, spin-polarised): 8.2 min on 16 vCPUs (AMD EPYC)."]}}